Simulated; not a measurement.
{"formula": "RaCaSn", "space_group": "Pnma", "property": "effective masses", "method": {"name": "r²SCAN without spin–orbit coupling or phonons, as the bare bands' conductivity masses, averaged over each edge's carriers at 300 K", "program": "The DFT code and BoltzTraP2 26.3.1", "known_error": "In our tests against HSE06 with spin–orbit coupling, r²SCAN's mean masses were 8% off for the electrons of 12 semiconductors and 13% off for the holes of nine, which were mostly too light."}, "notes": ["A carrier's mass is the harmonic mean over directions.", "The distance to the next band is the least at one k-point, among the states within 0.1 eV of the edge.", "Spin–orbit coupling on its heavy atoms can change the masses markedly.", "Coordinates of k are in the reciprocal axes of the conventional cell.", "The remaining notes are on the crystal's structure and ground state.", "Nearly all the compounds of Ra from which the hull is built are copies of like elements' compounds, so a missing competing phase is likelier than usual."], "structure": {"cell": {"a": 9.12, "b": 5.396, "c": 9.761}, "sites": [["Ra", "4c", 0.0212, 0.25, 0.1795], ["Ca", "4c", 0.1417, 0.25, 0.5718], ["Sn", "4c", 0.2827, 0.25, 0.8917]], "relaxed_in": "r²SCAN", "starting_structure": "a guess, made by putting other elements into another crystal's structure, with its cell estimated from like compounds, by learned potentials and a fit to DFT's volumes"}, "values": {"electron_mass_mₑ": 0.3, "electron_masses_by_direction_mₑ": {"along b": 0.15, "along c": 0.46, "along a": 0.76}, "electron_density_of_states_mass_mₑ": 0.38, "effective_density_of_conduction_states_at_300_K_per_cm3": 5.9e+18, "conduction_bottom_at": "Γ", "distance_to_the_next_conduction_band_eV": 0.45, "hole_mass_mₑ": 1.1, "hole_masses_by_direction_mₑ": {"along b": 0.72, "along a": 0.93, "along c": 3.4}, "hole_density_of_states_mass_mₑ": 2.8, "effective_density_of_valence_states_at_300_K_per_cm3": 1.2e+20, "valence_top_at": "near k = (0, 0.07, 0.26)", "distance_to_the_next_valence_band_eV": 0.0}, "ground_state": {"method": "r²SCAN", "program": "dft", "energy_above_hull_meV_per_atom": 0, "magnetic_order": "none"}, "notes_on_the_results": {"notes": ["The remaining notes are on the crystal's structure and ground state.", "At its size, the gap in r²SCAN is typically 20 to 40% too narrow, by our tests, and can be under half the real one."]}, "run_times": {"this_property": ["r²SCAN single point with band energies, 6 runs (12 atoms, 54 k-points): from 19 s (bands at 28 k-points) to 1.9 min (bands at 320 k-points) on 16 vCPUs (Intel Xeon), summing to 8.1 min.", "r²SCAN single point with band energies (12 atoms, 54 k-points, bands at 1 k-point): 52 s on 4 vCPUs (Intel Xeon).", "BoltzTraP2, band interpolation and Boltzmann transport (12 atoms, 10 bands, 648 irreducible k-points): 13 s on 4 vCPUs (AMD EPYC).", "Together these used 2.2 vCPU-hours."]}}